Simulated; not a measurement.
{"material": "P4₁2₁2 MgAs₄(103) on I-42d ZnGeAs₂(100)", "family": "junctions of semiconductors and insulators", "design": {"substrate": "ZnGeAs2", "film": "MgAs4", "fit": 1}, "method": "One abrupt interface between two stoichiometric slabs in vacuum, at 0 K, with the film strained to the substrate. Indices are on the axes of each space group's standard setting. Each crystal was relaxed beforehand in r²SCAN+rVV10 in VASP. The learned potential PET-MAD ranked its faces and endings, and with D3 chose the arrangement, and but for magnetic metals and some other magnets set the film's thinning and inner displacements and each slab's far face, which DFT holds as they are. r²SCAN+rVV10 in our DFT code (PAW, 480 eV, dipole correction) relaxed up to 6 Å on each side of the interface, and the same atoms of each slab alone, for up to three pairs of endings. The values are those of the pair with the highest work of separation less the cost of its two cuts, which is the potential's less what the bare slabs gain in DFT. Band edges are those of the unstrained bulk crystals in HSE06, plus any spin–orbit shift from r²SCAN in VASP, lined up by the atoms' potentials in each slab's middle, and followed to the interface along any field there.", "check_against_measurements": {"summary": "The valence offsets were compared with published measurements on 103 pairs, whatever face was measured, and the conduction offsets on 40, many of them derived from measured gaps. They were 0.91 and 0.93 eV off (root mean square). Half of the valence offsets were within 0.38 eV, but 19 missed by over 1 eV, and the worst by 3.9 eV. Sorted afterwards, those with a face that is said to be made neutral by a partly filled plane, or with a warning of a field, did no better than predicting no change, and those with a gap of over 6 eV were about 1.2 eV off. The work and the dipole are unchecked. About a fifth of the library was added after this comparison: most of its magnets, ordered alloys and semimetals, every crystal of over 24 atoms, and those with Pr, Nd or a noble gas.", "properties": {"valence offset": {"bar": "missed, with a mean error in a change of 0.92 eV, against a bar of 0.35 and 1.76 for predicting no change", "least_change_taken_as_resolved": "0.95 eV"}, "conduction offset": {"bar": "missed, with a mean error in a change of 0.70 eV, against a bar of 0.35 and 1.42 for predicting no change", "least_change_taken_as_resolved": "0.95 eV"}}}, "warnings": ["Nothing tests how far the two crystals would react in time, or whether this interface could be grown. Other faces, endings or oxygen contents can give very different values."], "caution": "Some of these results are doubtful; see the notes after them.", "substrate": {"formula": "ZnGeAs2", "space_group": "I-42d", "lattice_lengths_A": [5.655, 5.655, 11.166], "face": "(100)", "cells_in_the_ending": 1, "outer_planes_before_relaxing": "As₂, Zn₂Ge₂ at 1.4 Å, As₄ at 2.8 Å (the cut goes through a plane of As₄, and leaves it partly filled, with As₂)", "on_the_relaxed_bare_face": "each element's outermost atom lies at a depth of 0.0 Å for As, 1.5 Å for Ge and 1.6 Å for Zn", "hse06_gap_eV": 1.02, "r2scan_rvv10_gap_without_spin_orbit_coupling_eV": 0.65, "spin_orbit_coupling_included": true, "bare_ionisation_energy_eV": 5.02, "bare_electron_affinity_eV": 4.0}, "film": {"formula": "MgAs4", "space_group": "P4_12_12", "lattice_lengths_A": [5.401, 5.401, 15.846], "face": "(103)", "cells_in_the_ending": 1, "outer_planes_before_relaxing": "As₂, As₄ at 0.4 Å, MgAs₂ at 1.0 Å, Mg at 1.2 Å", "on_the_relaxed_bare_face": "each element's outermost atom lies at a depth of 0.0 Å for As and 1.1 Å for Mg", "note": "The lattice lengths are the unstrained crystal's, and the bare levels the strained film's.", "hse06_gap_eV": 1.4, "r2scan_rvv10_gap_without_spin_orbit_coupling_eV": 1.08, "spin_orbit_coupling_included": true, "bare_ionisation_energy_eV": 5.42, "bare_electron_affinity_eV": 4.01}, "fit": "1 cell of MgAs₄(103) on 2 of ZnGeAs₂(100), with [010] along [010], in 126.3 Å² and 248 atoms; the film is strained by +4.7% and −1.5% in the plane and −1.1% along its normal", "values": {"valence_offset_eV": -0.41, "conduction_offset_eV": -0.03, "work_of_separation_J_per_m2": 0.82, "shortest_distance_across_A": 2.38, "interface_dipole_eV": -0.02, "alignment": "between types I and II, as the two conduction edges are nearly level"}, "standard_errors": {"work_of_separation_J_per_m2": 0.02, "valence_offset_eV": 0.04, "conduction_offset_eV": 0.04, "interface_dipole_eV": 0.18, "shortest_distance_across_A": 0.02}, "definitions": {"valence_offset_eV": "The film's valence edge less the substrate's.", "conduction_offset_eV": "The film's conduction edge less the substrate's.", "work_of_separation_J_per_m2": "The energy to part the interface into two relaxed slabs, with the film still strained.", "shortest_distance_across_A": "The shortest distance between an atom of the substrate and one of the film.", "interface_dipole_eV": "How far joining raises the film's levels against the substrate's, from where a common vacuum level puts them.", "standard_errors": "Rough allowances for tied endings, a field in a slab, charge in r²SCAN's bands or a semimetal's gap on the k-mesh. They aren't statistical, and leave out the method's own error."}, "search": ["the learned potential PET-MAD, with D3's dispersion, relaxed 128 placings of 4 pairs of endings, and has a work of separation of 0.81 J/m² for this one", "ZnGeAs₂ ends, before relaxing and in one cell of its face, in As₂, Zn₂Ge₂ at 1.4 Å, As₄ at 2.8 Å (the cut goes through a plane of As₄, and leaves it partly filled, with As₂)", "MgAs₄ ends, before relaxing and in one cell of its face, in As₂, As₄ at 0.4 Å, MgAs₂ at 1.0 Å, Mg at 1.2 Å", "MgAs₄ is chiral, and the search may have laid it in either hand"], "other_endings": ["in the same DFT with ZnGeAs₂ ending in ZnGe, As₄ at 1.4 Å, Zn₂Ge₂ at 2.8 Å (the cut goes through a plane of Zn₂Ge₂, and leaves it partly filled, with ZnGe), which ranks 0.03 J/m² behind: valence offset −0.49 eV, conduction offset −0.11 eV, dipole +0.35 eV and work of separation 0.87 J/m², with a bare ionisation energy of 4.58 eV for ZnGeAs₂ and As–Zn nearest across (its joined cell's furthest atom, of Ge, moved 1.23 Å; less sure, for next to no gap in the joined cell, states deep in a bare slab's gap and a rearranged joined cell)", "in the same DFT with MgAs₄ ending in As₂, As at 0.4 Å, As₃ at 1.6 Å, MgAs₂ at 2.1 Å (the cut goes through a plane of As₅, and leaves it partly filled, with As₂), which ranks 0.16 J/m² behind: valence offset −0.43 eV, conduction offset −0.05 eV, dipole −0.09 eV and work of separation 0.71 J/m², with a bare ionisation energy of 5.36 eV for MgAs₄ and As–Ge nearest across (its joined cell's furthest atom, of As, moved 1.02 Å; less sure, for a field in a slab, next to no gap in the joined cell and states deep in a bare slab's gap)", "another pair of endings ties with the first, in this ranking or in the potential's alone, so its values could have come first"], "bonding": "shortest distance across 2.38 Å (As–As, the film's atom first); contacts within 1.17 times their covalent radii and 0.7 Å of both atoms' shortest: As–As 2.4 per nm² at 2.38–2.42 Å, As–Zn 3.2 per nm² at 2.46–2.65 Å, Mg–As 0.8 per nm² at 2.80 Å", "structure": {"cell_A": [[5.655, 0.0, 0.0], [0.0, 22.332, 0.0], [0.0, 0.0, 60.48]], "symbols": "As As Zn Zn Ge Ge As As As As Zn Zn Ge Ge As As As As Zn Zn Ge Ge As As As As Zn Zn Ge Ge As As As As Zn Zn Ge Ge As As As As Zn Zn Ge Ge As As As As Zn Zn Ge Ge As As As As Zn Zn Ge Ge As As As As Zn Zn Ge Ge As As As As Zn Zn Ge Ge As As As As Zn Zn Ge Ge As As As As Zn Zn Ge Ge As As As As Zn Zn Ge Ge As As As As Zn Zn Ge Ge As As As As Zn Zn Ge Ge As As As As Zn Zn Ge Ge As As As As As As As As Mg As As Mg Mg As As Mg As As As As As As As As As As As As Mg As As Mg Mg As As Mg As As As As As As As As As As As As Mg As As Mg Mg As As Mg As As As As As As As As As As As As Mg As As Mg Mg As As Mg As As As As As As As As As As As As Mg As As Mg Mg As As Mg As As As As As As As As As As As As Mg As As Mg Mg As As Mg As As As As As As", "substrate_atoms": 128, "positions_from_the_learned_potential_A": [[1.06, 0.61, 7.83], [4.94, 9.99, 7.93], [2.19, 6.41, 9.68], [0.35, 2.24, 9.48], [2.9, 22.11, 9.32], [0.47, 8.26, 9.4], [1.53, 9.77, 10.96], [4.32, 7.1, 10.66], [4.12, 1.42, 10.69], [1.39, 4.22, 10.61], [5.61, 0.06, 12.13], [2.9, 8.33, 12.22], [5.59, 5.57, 12.09], [2.81, 2.84, 12.13], [4.24, 4.19, 13.55], [1.42, 1.4, 13.56], [1.41, 6.98, 13.56], [4.24, 9.77, 13.56], [2.83, 5.58, 14.97], [5.66, 2.79, 14.97], [2.83, 0.0, 14.97], [0.0, 8.37, 14.97], [1.41, 9.77, 16.38], [4.24, 6.98, 16.39], [4.24, 1.4, 16.39], [1.41, 4.19, 16.39], [0.0, 0.0, 17.8], [2.83, 8.37, 17.8], [5.66, 5.58, 17.8], [2.83, 2.79, 17.8], [4.24, 4.19, 19.21], [1.42, 1.4, 19.21], [1.41, 6.98, 19.21], [4.24, 9.77, 19.22], [2.83, 5.58, 20.63], [0.0, 2.79, 20.63], [2.83, 0.0, 20.63], [0.0, 8.37, 20.63], [1.41, 9.77, 22.04], [4.24, 6.98, 22.04], [4.24, 1.4, 22.04], [1.41, 4.19, 22.04], [0.0, 0.0, 23.45], [2.83, 8.37, 23.45], [0.0, 5.58, 23.45], [2.83, 2.79, 23.45], [4.31, 4.13, 24.83], [1.42, 1.32, 24.86], [1.44, 7.0, 24.84], [4.29, 9.77, 24.87], [2.96, 5.63, 26.12], [5.63, 2.66, 26.28], [2.81, 22.31, 26.34], [0.12, 8.46, 26.29], [1.57, 9.8, 27.82], [4.34, 7.02, 27.56], [4.05, 1.47, 27.79], [1.61, 4.08, 27.35], [5.54, 0.23, 29.16], [3.01, 8.27, 29.15], [0.2, 5.49, 28.62], [2.52, 2.86, 29.3], [4.8, 3.73, 29.87], [1.82, 6.37, 30.13], [1.06, 11.78, 7.83], [4.94, 21.15, 7.93], [2.19, 17.58, 9.68], [0.35, 13.41, 9.48], [2.9, 10.94, 9.32], [0.47, 19.43, 9.4], [1.53, 20.94, 10.96], [4.32, 18.27, 10.66], [4.12, 12.59, 10.69], [1.39, 15.38, 10.61], [5.61, 11.22, 12.13], [2.9, 19.5, 12.22], [5.59, 16.74, 12.09], [2.81, 14.01, 12.13], [4.24, 15.35, 13.55], [1.42, 12.56, 13.56], [1.41, 18.14, 13.56], [4.24, 20.94, 13.56], [2.83, 16.75, 14.97], [5.66, 13.96, 14.97], [2.83, 11.17, 14.97], [0.0, 19.54, 14.97], [1.41, 20.94, 16.38], [4.24, 18.14, 16.39], [4.24, 12.56, 16.39], [1.41, 15.35, 16.39], [0.0, 11.17, 17.8], [2.83, 19.54, 17.8], [5.66, 16.75, 17.8], [2.83, 13.96, 17.8], [4.24, 15.35, 19.21], [1.42, 12.56, 19.21], [1.41, 18.14, 19.21], [4.24, 20.94, 19.22], [2.83, 16.75, 20.63], [0.0, 13.96, 20.63], [2.83, 11.17, 20.63], [0.0, 19.54, 20.63], [1.41, 20.94, 22.04], [4.24, 18.14, 22.04], [4.24, 12.56, 22.04], [1.41, 15.35, 22.04], [0.0, 11.17, 23.45], [2.83, 19.54, 23.45], [0.0, 16.75, 23.45], [2.83, 13.96, 23.45], [4.17, 15.41, 24.87], [1.47, 12.49, 24.86], [1.37, 18.2, 24.9], [4.22, 20.94, 24.9], [2.8, 16.88, 26.36], [5.53, 13.86, 26.12], [2.95, 11.15, 26.33], [5.59, 19.57, 26.36], [1.3, 20.99, 27.83], [4.15, 18.32, 27.92], [4.24, 12.61, 27.79], [1.29, 15.27, 27.39], [0.55, 11.68, 29.09], [2.4, 19.58, 29.52], [5.43, 16.46, 28.89], [2.29, 13.64, 28.96], [3.52, 15.43, 30.29], [1.71, 17.24, 30.29], [3.41, 18.4, 52.65], [1.69, 16.87, 52.42], [3.07, 14.86, 52.51], [2.55, 20.56, 52.43], [1.29, 13.2, 52.38], [3.06, 2.12, 52.34], [2.49, 10.9, 51.56], [3.82, 4.28, 51.82], [3.3, 8.41, 51.92], [4.48, 0.02, 51.33], [1.98, 6.3, 50.95], [0.59, 20.34, 51.06], [1.07, 1.99, 50.86], [5.37, 17.72, 50.72], [0.17, 4.23, 50.51], [4.14, 15.32, 50.35], [5.1, 8.03, 50.4], [0.34, 13.71, 50.2], [4.58, 11.7, 50.06], [0.68, 10.06, 49.86], [3.46, 22.18, 48.93], [1.6, 20.64, 48.82], [3.08, 18.65, 48.8], [2.41, 2.01, 48.76], [1.27, 17.03, 48.64], [2.97, 5.86, 48.56], [2.4, 14.59, 48.34], [3.9, 8.05, 48.19], [3.39, 12.1, 47.99], [4.66, 3.85, 47.9], [1.77, 9.95, 47.38], [0.56, 1.72, 47.25], [1.06, 5.75, 47.06], [5.19, 21.54, 46.97], [0.09, 7.92, 46.61], [4.04, 19.08, 46.61], [5.29, 11.84, 46.52], [0.25, 17.5, 46.48], [4.5, 15.47, 46.42], [0.74, 13.98, 46.16], [3.57, 3.61, 45.37], [1.67, 2.12, 45.11], [3.08, 0.09, 45.06], [2.46, 5.74, 45.01], [1.22, 20.83, 44.92], [2.91, 9.67, 44.92], [2.36, 18.38, 44.56], [3.89, 11.84, 44.47], [3.39, 15.87, 44.29], [4.59, 7.64, 44.16], [1.77, 13.76, 43.64], [0.56, 5.52, 43.51], [1.06, 9.55, 43.32], [5.19, 3.01, 43.24], [0.09, 11.72, 42.88], [4.04, 0.56, 42.87], [5.29, 15.65, 42.78], [0.25, 21.31, 42.74], [4.5, 19.27, 42.69], [0.74, 17.78, 42.42], [3.57, 7.42, 41.64], [1.67, 5.92, 41.38], [3.08, 3.89, 41.32], [2.46, 9.55, 41.27], [1.22, 2.31, 41.19], [2.91, 13.47, 41.18], [2.36, 22.19, 40.83], [3.89, 15.65, 40.74], [3.39, 19.67, 40.55], [4.59, 11.44, 40.42], [1.77, 17.56, 39.9], [0.56, 9.33, 39.77], [1.06, 13.36, 39.59], [5.19, 6.81, 39.5], [0.09, 15.53, 39.14], [4.04, 4.36, 39.14], [5.29, 19.45, 39.05], [0.25, 2.78, 39.01], [4.5, 0.75, 38.95], [0.74, 21.59, 38.69], [3.57, 11.22, 37.9], [1.67, 9.73, 37.64], [3.08, 7.69, 37.59], [2.46, 13.35, 37.54], [1.22, 6.11, 37.45], [2.91, 17.28, 37.45], [2.36, 3.66, 37.09], [3.89, 19.45, 37.0], [3.39, 1.14, 36.81], [4.59, 15.25, 36.69], [1.85, 21.36, 36.16], [0.53, 13.14, 36.08], [1.06, 17.17, 35.89], [5.18, 10.64, 35.75], [0.17, 19.37, 35.53], [4.09, 8.19, 35.45], [5.28, 0.85, 35.26], [0.23, 6.55, 35.29], [4.46, 4.51, 35.34], [0.69, 3.0, 35.0], [3.46, 15.09, 34.31], [1.61, 13.59, 33.96], [3.0, 11.58, 33.83], [2.47, 17.26, 33.88], [1.13, 10.04, 33.6], [3.09, 20.93, 33.55], [2.49, 7.69, 33.38], [4.08, 0.77, 33.05], [3.2, 4.92, 33.26], [5.14, 19.29, 33.02], [1.66, 2.83, 32.47], [0.57, 16.88, 32.39], [1.47, 20.69, 31.75], [5.07, 14.43, 32.39], [0.43, 0.56, 31.51], [3.88, 12.16, 31.64], [5.21, 4.74, 32.0], [0.01, 10.56, 31.44], [4.16, 8.62, 31.32], [0.3, 7.05, 31.82]], "relaxed_positions_A": [[1.06, 0.61, 7.83], [4.94, 9.99, 7.93], [2.19, 6.41, 9.68], [0.35, 2.24, 9.48], [2.9, 22.11, 9.32], [0.47, 8.26, 9.4], [1.53, 9.77, 10.96], [4.32, 7.1, 10.66], [4.12, 1.42, 10.69], [1.39, 4.22, 10.61], [5.61, 0.06, 12.13], [2.9, 8.33, 12.22], [5.59, 5.57, 12.09], [2.81, 2.84, 12.13], [4.24, 4.19, 13.55], [1.42, 1.4, 13.56], [1.41, 6.98, 13.56], [4.24, 9.77, 13.56], [2.83, 5.58, 14.97], [5.66, 2.79, 14.97], [2.83, 0.0, 14.97], [0.0, 8.37, 14.97], [1.41, 9.77, 16.38], [4.24, 6.98, 16.39], [4.24, 1.4, 16.39], [1.41, 4.19, 16.39], [0.0, 0.0, 17.8], [2.83, 8.37, 17.8], [5.66, 5.58, 17.8], [2.83, 2.79, 17.8], [4.24, 4.19, 19.21], [1.42, 1.4, 19.21], [1.41, 6.98, 19.21], [4.24, 9.77, 19.22], [2.83, 5.58, 20.63], [0.0, 2.79, 20.63], [2.83, 0.0, 20.63], [0.0, 8.37, 20.63], [1.41, 9.77, 22.04], [4.24, 6.98, 22.04], [4.24, 1.4, 22.04], [1.41, 4.19, 22.04], [0.0, 0.0, 23.45], [2.83, 8.37, 23.45], [0.0, 5.58, 23.45], [2.83, 2.79, 23.45], [4.31, 4.13, 24.83], [1.42, 1.33, 24.86], [1.44, 7.0, 24.84], [4.29, 9.76, 24.87], [2.95, 5.62, 26.13], [5.63, 2.66, 26.29], [2.82, 22.32, 26.35], [0.11, 8.45, 26.29], [1.55, 9.8, 27.81], [4.32, 7.02, 27.56], [4.05, 1.48, 27.8], [1.62, 4.06, 27.37], [5.55, 0.24, 29.16], [3.0, 8.29, 29.15], [0.21, 5.5, 28.62], [2.53, 2.88, 29.35], [4.82, 3.73, 29.88], [1.86, 6.35, 30.12], [1.06, 11.78, 7.83], [4.94, 21.15, 7.93], [2.19, 17.58, 9.68], [0.35, 13.41, 9.48], [2.9, 10.94, 9.32], [0.47, 19.43, 9.4], [1.53, 20.94, 10.96], [4.32, 18.27, 10.66], [4.12, 12.59, 10.69], [1.39, 15.38, 10.61], [5.61, 11.22, 12.13], [2.9, 19.5, 12.22], [5.59, 16.74, 12.09], [2.81, 14.01, 12.13], [4.24, 15.35, 13.55], [1.42, 12.56, 13.56], [1.41, 18.14, 13.56], [4.24, 20.94, 13.56], [2.83, 16.75, 14.97], [5.66, 13.96, 14.97], [2.83, 11.17, 14.97], [0.0, 19.54, 14.97], [1.41, 20.94, 16.38], [4.24, 18.14, 16.39], [4.24, 12.56, 16.39], [1.41, 15.35, 16.39], [0.0, 11.17, 17.8], [2.83, 19.54, 17.8], [5.66, 16.75, 17.8], [2.83, 13.96, 17.8], [4.24, 15.35, 19.21], [1.42, 12.56, 19.21], [1.41, 18.14, 19.21], [4.24, 20.94, 19.22], [2.83, 16.75, 20.63], [0.0, 13.96, 20.63], [2.83, 11.17, 20.63], [0.0, 19.54, 20.63], [1.41, 20.94, 22.04], [4.24, 18.14, 22.04], [4.24, 12.56, 22.04], [1.41, 15.35, 22.04], [0.0, 11.17, 23.45], [2.83, 19.54, 23.45], [0.0, 16.75, 23.45], [2.83, 13.96, 23.45], [4.17, 15.41, 24.87], [1.48, 12.49, 24.87], [1.37, 18.2, 24.91], [4.21, 20.95, 24.91], [2.8, 16.87, 26.37], [5.52, 13.84, 26.11], [2.94, 11.14, 26.33], [5.59, 19.59, 26.35], [1.31, 20.99, 27.82], [4.15, 18.34, 27.91], [4.23, 12.6, 27.8], [1.28, 15.26, 27.4], [0.52, 11.65, 29.11], [2.42, 19.58, 29.51], [5.43, 16.48, 28.85], [2.28, 13.64, 28.97], [3.52, 15.45, 30.27], [1.72, 17.25, 30.3], [3.41, 18.41, 52.68], [1.69, 16.88, 52.45], [3.07, 14.87, 52.54], [2.55, 20.57, 52.46], [1.29, 13.21, 52.41], [3.07, 2.13, 52.37], [2.49, 10.91, 51.59], [3.82, 4.29, 51.85], [3.3, 8.42, 51.95], [4.48, 0.02, 51.36], [1.98, 6.31, 50.98], [0.6, 20.34, 51.09], [1.08, 2.0, 50.89], [5.37, 17.73, 50.75], [0.17, 4.24, 50.54], [4.14, 15.33, 50.38], [5.1, 8.04, 50.43], [0.34, 13.72, 50.23], [4.59, 11.71, 50.09], [0.68, 10.07, 49.89], [3.46, 22.19, 48.96], [1.61, 20.65, 48.85], [3.08, 18.66, 48.83], [2.42, 2.02, 48.79], [1.27, 17.04, 48.67], [2.97, 5.86, 48.59], [2.41, 14.6, 48.37], [3.9, 8.06, 48.22], [3.39, 12.1, 48.02], [4.66, 3.86, 47.93], [1.77, 9.96, 47.41], [0.56, 1.73, 47.28], [1.07, 5.76, 47.09], [5.19, 21.55, 47.0], [0.09, 7.93, 46.64], [4.05, 19.09, 46.64], [5.29, 11.85, 46.55], [0.25, 17.51, 46.51], [4.5, 15.48, 46.45], [0.74, 13.99, 46.19], [3.57, 3.62, 45.4], [1.67, 2.12, 45.14], [3.08, 0.09, 45.09], [2.46, 5.75, 45.04], [1.22, 20.84, 44.95], [2.91, 9.68, 44.95], [2.36, 18.39, 44.59], [3.89, 11.85, 44.5], [3.39, 15.87, 44.32], [4.59, 7.65, 44.19], [1.77, 13.76, 43.67], [0.56, 5.53, 43.54], [1.07, 9.56, 43.35], [5.19, 3.02, 43.27], [0.09, 11.73, 42.91], [4.05, 0.57, 42.9], [5.29, 15.66, 42.81], [0.25, 21.31, 42.77], [4.5, 19.28, 42.72], [0.74, 17.79, 42.45], [3.57, 7.43, 41.67], [1.67, 5.93, 41.41], [3.08, 3.9, 41.35], [2.46, 9.56, 41.3], [1.22, 2.31, 41.22], [2.91, 13.48, 41.21], [2.36, 22.19, 40.86], [3.89, 15.65, 40.77], [3.39, 19.68, 40.58], [4.59, 11.45, 40.45], [1.77, 17.57, 39.93], [0.56, 9.34, 39.8], [1.07, 13.37, 39.62], [5.19, 6.82, 39.53], [0.09, 15.54, 39.17], [4.05, 4.37, 39.17], [5.29, 19.46, 39.08], [0.25, 2.79, 39.04], [4.5, 0.75, 38.98], [0.74, 21.6, 38.72], [3.57, 11.23, 37.93], [1.67, 9.73, 37.67], [3.08, 7.7, 37.62], [2.46, 13.36, 37.57], [1.22, 6.12, 37.48], [2.91, 17.29, 37.48], [2.36, 3.67, 37.12], [3.89, 19.46, 37.03], [3.39, 1.15, 36.84], [4.59, 15.26, 36.72], [1.84, 21.38, 36.17], [0.54, 13.14, 36.1], [1.07, 17.18, 35.91], [5.18, 10.65, 35.75], [0.16, 19.38, 35.53], [4.07, 8.2, 35.46], [5.27, 0.85, 35.27], [0.23, 6.57, 35.31], [4.47, 4.51, 35.35], [0.69, 3.0, 34.99], [3.46, 15.09, 34.31], [1.61, 13.58, 33.98], [3.0, 11.58, 33.82], [2.46, 17.25, 33.88], [1.13, 10.05, 33.59], [3.09, 20.9, 33.55], [2.47, 7.65, 33.39], [4.06, 0.75, 33.05], [3.19, 4.93, 33.27], [5.14, 19.29, 32.99], [1.7, 2.85, 32.42], [0.58, 16.85, 32.39], [1.47, 20.69, 31.73], [5.07, 14.4, 32.36], [0.44, 0.57, 31.53], [3.84, 12.15, 31.61], [5.22, 4.75, 32.02], [-0.0, 10.57, 31.44], [4.17, 8.63, 31.32], [0.32, 7.05, 31.8]], "largest_force_eV_per_A": 0.034}, "notes_on_the_results": {"known_limit": "Our DFT code often warns that a k-mesh, which is shifted off Γ, lacks the crystal's symmetry. For 107 bulk crystals with that warning, the HSE06 gaps were within 0.1 eV of VASP's. Its effect on the slabs is untested. ", "warnings": ["ZnGeAs₂'s bare levels, and so the dipole, are those of its partly filled plane, and may be far from a real surface's. So may the line-up, where the crystals hardly bond.", "Alone, the slab of MgAs₄ has states deep in its gap, as a face that isn't fully reconstructed does. Its bare levels, the dipole and the work may therefore be far from a real surface's, and so may the line-up where the crystals hardly bond.", "The joined cell has next to no gap in r²SCAN, so the offsets depend on how the states there are filled."]}, "run_times": ["structure search with the learned potential PET-MAD and D3 (248 atoms): 1,144 s on 16 vCPUs (AMD EPYC).", "r²SCAN+rVV10 potentials and edges of a bulk crystal in our DFT code, 2 runs (8 to 20 atoms): 7 to 9 s each on 16 vCPUs (AMD EPYC, Intel Xeon).", "HSE06 band edges of a bulk crystal in our DFT code, 2 runs (8 to 20 atoms): 27 to 28 s each on 16 vCPUs (AMD EPYC, Intel Xeon).", "r²SCAN+rVV10 relaxation of a slab in our DFT code, 3 runs (248 atoms): 1,143 to 2,337 s each on 60 vCPUs (Intel Xeon).", "r²SCAN+rVV10 single point of a slab in our DFT code, 3 runs (248 atoms): 338 to 600 s each on 60 vCPUs (Intel Xeon).", "r²SCAN+rVV10 relaxation of a slab in our DFT code, 4 runs (120 to 128 atoms): 660 to 1,228 s each on 16 vCPUs (Intel Xeon).", "r²SCAN+rVV10 single point of a slab in our DFT code, 4 runs (120 to 128 atoms): 161 to 472 s each on 16 vCPUs (Intel Xeon)."]}